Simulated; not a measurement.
{"material": "I4₁md NbP(103) on F-43m BeSe(110)", "family": "metals on semiconductors and insulators", "design": {"substrate": "BeSe", "film": "NbP", "fit": 1}, "method": "One abrupt interface between two stoichiometric slabs in vacuum, at 0 K, with the film strained to the substrate. Indices are on the axes of each space group's standard setting. Each crystal was relaxed beforehand in r²SCAN+rVV10 in VASP. The learned potential PET-MAD ranked its faces and endings, and with D3 chose the arrangement, and but for magnetic metals and some other magnets set the film's thinning and inner displacements and each slab's far face, which DFT holds as they are. r²SCAN+rVV10 in our DFT code (PAW, 480 eV, dipole correction) relaxed up to 6 Å on each side of the interface, and the same atoms of each slab alone, for up to three pairs of endings. The values are those of the pair with the highest work of separation less the cost of its two cuts, which is the potential's less what the bare slabs gain in DFT. Band edges are those of the unstrained bulk crystals in HSE06, plus any spin–orbit shift from r²SCAN in VASP, lined up by the atoms' potentials in each slab's middle, and followed to the interface along any field there.", "check_against_measurements": {"summary": "The barriers were compared with published measurements on 249 pairs, whatever face was measured and with a pair's two barriers related by its measured gap, and were 0.45 eV off for electrons and 0.53 for holes (root mean square), with the largest misses on wide gaps. Their differences between two substrates under one metal beat predicting none, though for electrons only narrowly without the gaps of over 5 eV, but those between two metals on one substrate didn't: they were 0.44 eV off against 0.38, though 70% of those measured at 0.2 eV or more had the right sign. The works were compared with those of 62 pairs, mostly from liquid drops on ceramics or glass and then raised by 28% (the median by which the solid metals' calculated surface energies exceed their liquids' measured surface tensions), and were 0.76 J/m² too high on average, most of all on nitrides, SiC and diamond, and their differences were worse than predicting none (1.04 against 0.54 J/m²). The dipole is unchecked. Where two metals' barriers were calculated to differ by 0.65 eV or more, the measured difference was typically a third of that, so a ranking of metals is the calculation's, and may not hold in real contacts. The 25 electron barriers that were calculated at 0.6 eV or less, with 1.5 eV or more for holes, were 0.5 eV too low on average. About a fifth of the library was added after this comparison: most of its magnets, ordered alloys and semimetals, every crystal of over 24 atoms, and those with Pr, Nd or a noble gas. Eleven electron barriers with those metals, seven of them Cr's, were then 0.77 eV off, or 0.43 without Cr on BN, which was 2.2 eV too low. Three more were stopped unfinished.", "properties": {"electron barrier": {"bar": "missed, with an error in a change of substrate of 0.63 eV, against a bar of 0.40 and 1.31 for predicting no change", "least_change_taken_as_resolved": "0.65 eV"}, "hole barrier": {"bar": "missed, with an error in a change of substrate of 0.80 eV, against a bar of 0.40 and 1.71 for predicting no change", "least_change_taken_as_resolved": "0.8 eV"}}, "failed": {"a barrier's change between two metals on one substrate": "an error of 0.44 eV, against a bar of 0.40 and 0.38 for predicting no change", "work of separation": "an error in a change of 1.04 J/m², against a bar of 0.45 and 0.54 for predicting no change"}}, "known_limit": "Against measurements of liquid metals on crystals with a gap, this method's works of separation did worse than predicting no change. They are those of ideal, clean faces, and can be many times the measured ones, above all on diamond, SiC and nitrides. Our DFT code often warns that a k-mesh, which is shifted off Γ, lacks the crystal's symmetry. For 107 bulk crystals with that warning, the HSE06 gaps were within 0.1 eV of VASP's. Its effect on the slabs is untested.", "warnings": ["Nothing tests how far the two crystals would react in time, or whether this interface could be grown. Other faces, endings or oxygen contents can give very different values."], "substrate": {"formula": "BeSe", "space_group": "F-43m", "lattice_lengths_A": [5.156, 5.156, 5.156], "face": "(110)", "cells_in_the_ending": 1, "outer_planes_before_relaxing": "BeSe, BeSe at 1.8 Å", "on_the_relaxed_bare_face": "each element's outermost atom lies at a depth of 0.0 Å for Se and 0.5 Å for Be", "hse06_gap_eV": 3.34, "r2scan_rvv10_gap_without_spin_orbit_coupling_eV": 3.06, "spin_orbit_coupling_included": true, "bare_ionisation_energy_eV": 6.39, "bare_electron_affinity_eV": 3.05}, "film": {"formula": "NbP", "space_group": "I4_1md", "lattice_lengths_A": [3.334, 3.334, 11.399], "face": "(103)", "cells_in_the_ending": 1, "outer_planes_before_relaxing": "P, NbP at 0.6 Å, Nb at 1.3 Å, P at 2.5 Å", "on_the_relaxed_bare_face": "each element's outermost atom lies at a depth of 0.0 Å for P and 0.8 Å for Nb", "note": "The lattice lengths are the unstrained crystal's, and the bare levels the strained film's.", "bare_work_function_eV": 5.03}, "fit": "3 cells of NbP(103) on 4 of BeSe(110), with [33-1] along [1-1-1], in 75.2 Å² and 140 atoms; the film is strained by +3.1% and −3.9% in the plane and +0.0% along its normal", "values": {"electron_barrier_eV": 1.71, "hole_barrier_eV": 1.62, "work_of_separation_J_per_m2": 0.61, "shortest_distance_across_A": 2.14, "interface_dipole_eV": 0.26}, "standard_errors": {}, "definitions": {"electron_barrier_eV": "The substrate's conduction edge less the Fermi level.", "hole_barrier_eV": "The Fermi level less the substrate's valence edge.", "work_of_separation_J_per_m2": "The energy to part the interface into two relaxed slabs, with the film still strained.", "shortest_distance_across_A": "The shortest distance between an atom of the substrate and one of the film.", "interface_dipole_eV": "How far joining raises the film's levels against the substrate's, from where a common vacuum level puts them."}, "search": ["the learned potential PET-MAD, with D3's dispersion, relaxed 32 placings, and has a work of separation of 0.74 J/m² for this one", "BeSe ends, before relaxing and in one cell of its face, in BeSe, BeSe at 1.8 Å", "NbP ends, before relaxing and in one cell of its face, in P, NbP at 0.6 Å, Nb at 1.3 Å, P at 2.5 Å"], "other_endings": [], "bonding": "shortest distance across 2.14 Å (P–Be, the film's atom first); contacts within 1.17 times their covalent radii and 0.7 Å of both atoms' shortest: P–Be 5.3 per nm² at 2.14–2.34 Å, P–Se 1.3 per nm² at 2.57 Å, Nb–Se 4.0 per nm² at 2.70–2.98 Å", "structure": {"cell_A": [[7.291, 5.156, 0.0], [-7.291, 5.156, 0.0], [0.0, 0.0, 43.2]], "symbols": "Be Se Be Se Be Se Be Se Be Se Be Se Be Se Be Se Be Se Be Se Be Se Be Se Be Se Be Se Be Se Be Se Be Se Be Se Be Se Be Se Be Se Be Se Be Se Be Se Be Se Be Se Be Se Be Se Be Se Be Se Be Se Be Se Be Se Be Se Be Se Be Se Be Se Be Se Be Se Be Se Nb Nb P P Nb Nb P P Nb Nb P P Nb Nb P P Nb Nb P P Nb Nb P P Nb Nb P P Nb Nb P P Nb Nb P P Nb Nb P P Nb Nb P P Nb Nb P P Nb Nb P P Nb Nb P P Nb Nb P P", "substrate_atoms": 80, "positions_from_the_learned_potential_A": [[-1.82, 7.36, 7.55], [-3.64, 6.36, 7.0], [-3.64, 5.17, 8.88], [5.47, 3.87, 8.94], [-1.82, 7.73, 10.77], [-3.64, 6.44, 10.75], [-3.65, 5.16, 12.57], [5.47, 3.87, 12.57], [-1.82, 7.73, 14.39], [-3.65, 6.44, 14.39], [-3.65, 5.16, 16.22], [5.47, 3.87, 16.22], [-1.82, 7.73, 18.04], [-3.65, 6.44, 18.04], [-3.66, 5.15, 19.82], [5.48, 3.87, 19.85], [-1.8, 7.68, 21.6], [-3.69, 6.51, 21.57], [-3.64, 5.35, 23.39], [-1.77, 8.91, 23.41], [1.82, 2.21, 7.55], [0.0, 1.21, 7.0], [0.0, 0.01, 8.88], [1.82, 3.87, 8.94], [1.82, 2.57, 10.77], [0.0, 1.28, 10.75], [0.0, 0.0, 12.57], [1.82, 3.87, 12.57], [1.82, 2.58, 14.39], [0.0, 1.29, 14.39], [0.0, 0.0, 16.22], [1.82, 3.87, 16.22], [1.82, 2.58, 18.04], [0.0, 1.29, 18.04], [-0.0, 0.02, 19.88], [1.81, 3.88, 19.83], [1.76, 2.58, 21.61], [-0.01, 1.27, 21.76], [0.0, 10.17, 23.55], [1.79, 3.89, 23.37], [1.82, 7.36, 7.55], [0.0, 6.36, 7.0], [0.0, 5.17, 8.88], [-5.47, 3.87, 8.94], [1.82, 7.73, 10.77], [0.0, 6.44, 10.75], [0.0, 5.16, 12.57], [-5.47, 3.87, 12.57], [1.82, 7.73, 14.39], [0.0, 6.44, 14.39], [0.0, 5.16, 16.22], [-5.47, 3.87, 16.22], [1.82, 7.73, 18.04], [0.0, 6.44, 18.04], [0.01, 5.17, 19.86], [1.81, 9.02, 19.87], [1.85, 7.7, 21.64], [0.02, 6.43, 21.73], [-0.02, 5.22, 23.67], [1.86, 8.99, 23.5], [-1.82, 2.21, 7.55], [3.65, 6.36, 7.0], [3.65, 5.17, 8.88], [-1.82, 3.87, 8.94], [-1.82, 2.57, 10.77], [3.65, 6.44, 10.75], [3.65, 5.16, 12.57], [-1.82, 3.87, 12.57], [-1.82, 2.58, 14.39], [3.65, 6.44, 14.39], [3.65, 5.16, 16.22], [-1.82, 3.87, 16.22], [-1.82, 2.58, 18.04], [3.65, 6.44, 18.04], [3.65, 5.15, 19.84], [-1.81, 3.88, 19.84], [-1.81, 2.55, 21.59], [3.67, 6.45, 21.65], [3.69, 5.02, 23.33], [-1.92, 3.97, 23.3], [4.34, 5.04, 36.2], [1.24, 5.03, 35.69], [-1.13, 8.47, 36.15], [2.89, 3.32, 35.22], [6.37, 5.04, 34.11], [3.32, 5.04, 33.36], [0.81, 5.04, 33.33], [-2.2, 8.47, 32.71], [1.22, 3.32, 31.5], [5.44, 5.04, 30.85], [2.96, 5.04, 30.85], [-0.11, 5.06, 30.19], [3.34, 3.32, 28.99], [0.28, 3.32, 28.4], [5.09, 4.96, 28.36], [2.01, 5.05, 27.69], [-1.82, 8.44, 26.28], [2.32, 3.29, 25.93], [-0.13, 3.25, 25.95], [3.95, 5.16, 25.45], [-2.95, 3.32, 36.2], [1.24, 8.47, 35.69], [-1.13, 1.6, 36.15], [2.89, 6.75, 35.22], [-0.92, 3.32, 34.11], [-3.97, 3.32, 33.36], [0.81, 8.47, 33.33], [-2.2, 1.6, 32.71], [1.22, 6.76, 31.5], [-1.85, 3.32, 30.85], [-4.34, 3.32, 30.85], [-0.11, 8.46, 30.18], [3.36, 6.75, 29.0], [0.26, 6.75, 28.28], [-2.19, 3.35, 28.41], [2.0, 8.47, 27.77], [-1.82, 1.59, 26.64], [2.36, 6.92, 25.9], [-0.1, 6.64, 25.62], [-3.06, 3.3, 25.44], [-2.95, 6.76, 36.2], [1.24, 1.6, 35.69], [-1.13, 5.04, 36.15], [-4.4, 5.03, 35.22], [-0.92, 6.76, 34.11], [-3.97, 6.75, 33.36], [0.81, 1.6, 33.33], [-2.2, 5.04, 32.71], [-6.07, 5.04, 31.5], [-1.85, 6.76, 30.85], [-4.34, 6.76, 30.85], [-0.12, 1.58, 30.2], [-3.93, 5.05, 29.0], [-7.02, 5.02, 28.32], [-2.21, 6.81, 28.33], [2.0, 1.59, 27.71], [-1.8, 5.07, 26.58], [-4.9, 4.94, 25.94], [7.17, 5.15, 25.8], [-3.34, 6.64, 25.18]], "relaxed_positions_A": [[-1.82, 7.36, 7.55], [-3.64, 6.36, 7.0], [-3.64, 5.17, 8.88], [5.47, 3.87, 8.94], [-1.82, 7.73, 10.77], [-3.64, 6.44, 10.75], [-3.65, 5.16, 12.57], [5.47, 3.87, 12.57], [-1.82, 7.73, 14.39], [-3.65, 6.44, 14.39], [-3.65, 5.16, 16.22], [5.47, 3.87, 16.22], [-1.82, 7.73, 18.04], [-3.65, 6.44, 18.04], [-3.66, 5.14, 19.83], [5.48, 3.88, 19.84], [-1.79, 7.67, 21.59], [-3.69, 6.51, 21.57], [-3.65, 5.38, 23.41], [-1.78, 8.86, 23.39], [1.82, 2.21, 7.55], [0.0, 1.21, 7.0], [0.0, 0.01, 8.88], [1.82, 3.87, 8.94], [1.82, 2.57, 10.77], [0.0, 1.28, 10.75], [0.0, 0.0, 12.57], [1.82, 3.87, 12.57], [1.82, 2.58, 14.39], [0.0, 1.29, 14.39], [0.0, 0.0, 16.22], [1.82, 3.87, 16.22], [1.82, 2.58, 18.04], [0.0, 1.29, 18.04], [-0.01, 0.02, 19.89], [1.81, 3.88, 19.83], [1.76, 2.59, 21.63], [-0.02, 1.28, 21.77], [-0.05, 10.16, 23.55], [1.78, 3.92, 23.39], [1.82, 7.36, 7.55], [0.0, 6.36, 7.0], [0.0, 5.17, 8.88], [-5.47, 3.87, 8.94], [1.82, 7.73, 10.77], [0.0, 6.44, 10.75], [0.0, 5.16, 12.57], [-5.47, 3.87, 12.57], [1.82, 7.73, 14.39], [0.0, 6.44, 14.39], [0.0, 5.16, 16.22], [-5.47, 3.87, 16.22], [1.82, 7.73, 18.04], [0.0, 6.44, 18.04], [0.01, 5.16, 19.87], [1.81, 9.03, 19.86], [1.86, 7.71, 21.65], [0.03, 6.44, 21.71], [0.01, 5.29, 23.7], [1.84, 9.04, 23.5], [-1.82, 2.21, 7.55], [3.65, 6.36, 7.0], [3.65, 5.17, 8.88], [-1.82, 3.87, 8.94], [-1.82, 2.57, 10.77], [3.65, 6.44, 10.75], [3.65, 5.16, 12.57], [-1.82, 3.87, 12.57], [-1.82, 2.58, 14.39], [3.65, 6.44, 14.39], [3.65, 5.16, 16.22], [-1.82, 3.87, 16.22], [-1.82, 2.58, 18.04], [3.65, 6.44, 18.04], [3.65, 5.16, 19.86], [-1.82, 3.88, 19.85], [-1.81, 2.58, 21.66], [3.68, 6.46, 21.68], [3.71, 4.99, 23.33], [-1.88, 4.04, 23.37], [4.36, 5.0, 36.25], [1.26, 5.0, 35.74], [-1.11, 8.44, 36.2], [2.91, 3.28, 35.27], [6.39, 5.0, 34.16], [3.35, 5.0, 33.4], [0.83, 5.0, 33.38], [-2.18, 8.44, 32.76], [1.24, 3.29, 31.54], [5.46, 5.0, 30.9], [2.98, 5.0, 30.9], [-0.1, 5.03, 30.24], [3.36, 3.28, 29.04], [0.27, 3.28, 28.43], [5.1, 4.93, 28.38], [2.02, 5.02, 27.76], [-1.82, 8.42, 26.34], [2.29, 3.28, 25.97], [-0.13, 3.2, 25.98], [3.95, 5.11, 25.45], [-2.93, 3.28, 36.25], [1.26, 8.44, 35.74], [-1.11, 1.56, 36.2], [2.91, 6.72, 35.27], [-0.9, 3.28, 34.16], [-3.94, 3.28, 33.4], [0.83, 8.44, 33.38], [-2.18, 1.56, 32.76], [1.24, 6.72, 31.54], [-1.83, 3.29, 30.9], [-4.31, 3.28, 30.9], [-0.09, 8.43, 30.23], [3.37, 6.71, 29.06], [0.26, 6.72, 28.33], [-2.2, 3.31, 28.44], [2.01, 8.43, 27.82], [-1.84, 1.56, 26.66], [2.35, 6.84, 25.96], [-0.1, 6.61, 25.63], [-3.16, 3.27, 25.46], [-2.93, 6.72, 36.25], [1.26, 1.56, 35.74], [-1.11, 5.0, 36.2], [-4.38, 5.0, 35.27], [-0.9, 6.72, 34.16], [-3.94, 6.72, 33.4], [0.83, 1.56, 33.38], [-2.18, 5.0, 32.76], [-6.05, 5.0, 31.54], [-1.83, 6.72, 30.9], [-4.31, 6.72, 30.9], [-0.11, 1.55, 30.25], [-3.92, 5.02, 29.06], [-7.02, 5.0, 28.36], [-2.2, 6.76, 28.33], [2.0, 1.57, 27.78], [-1.8, 5.01, 26.56], [-4.93, 4.94, 26.0], [7.15, 5.15, 25.8], [-3.38, 6.63, 25.22]], "largest_force_eV_per_A": 0.053}, "run_times": ["structure search with the learned potential PET-MAD and D3 (140 atoms): 201 s on 16 vCPUs (AMD EPYC).", "r²SCAN+rVV10 potentials and edges of a bulk crystal in our DFT code (2 atoms): 5 s on 16 vCPUs (Intel Xeon).", "HSE06 band edges of a bulk crystal in our DFT code (2 atoms): 9 s on 16 vCPUs (AMD EPYC).", "r²SCAN+rVV10 relaxation of a slab in our DFT code, 3 runs (60 to 140 atoms): 48 to 208 s each on 16 vCPUs (Intel Xeon).", "r²SCAN+rVV10 single point of a slab in our DFT code, 3 runs (60 to 140 atoms): 52 to 279 s each on 16 vCPUs (Intel Xeon)."]}